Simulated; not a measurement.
{"formula": "BaSrTi2O6", "space_group": "Fm-3m", "property": "the gap and the moments in a hybrid functional", "method": {"name": "a hybrid functional, starting from the crystal as relaxed in r²SCAN", "program": "dft", "settings": {"hybrid": "B3LYP"}, "run_in": "B3LYP", "as_run": ["The DFT code calculated the crystal as relaxed in r²SCAN, with no atom moved, in B3LYP, which has 20% exact exchange at every range, with parameters fitted to molecules."], "in_general": "Bands and any moments are made self-consistent in the hybrid from the ground state's magnetic order, with atoms held and without spin–orbit coupling. The less a crystal screens, the more exact exchange it needs. In our tests against 125 nonmagnetic solids' measured gaps, HSE06 was mostly nearer where PBE0 gave under 5 eV, which averaged 0.5 too wide. PBE0 was nearer above. Beyond 6.5 eV both fell short. The DFT code gives the levels and the moments, and our own scripts find the band edges among them.", "caveats": ["The real crystal has Ba and Sr at random. This is an ordered cubic model of it, in which they alternate."]}, "notes": ["The DFT code calculated the crystal as relaxed in r²SCAN, with no atom moved, in B3LYP, which has 20% exact exchange at every range, with parameters fitted to molecules."], "structure": {"cell": {"a": 7.905}, "sites": [["Ba", "4a", 0, 0, 0], ["Sr", "4b", 0.5, 0.5, 0.5], ["Ti", "8c", 0.25, 0.25, 0.25], ["O", "24d", 0, 0.25, 0.25]], "relaxed_in": "r²SCAN", "starting_structure": "a guess, made by putting Sr on some of the Ba sites of a supercell of BaTiO3"}, "values": {"band_gap_by_B3LYP_in_eV": 3.59}, "notes_on_the_results": {"notes": ["Band gap (B3LYP): 3.59 eV, direct, at Γ. r²SCAN's own gap is 2.21 eV, and direct."]}, "run_times": {"this_calculation": ["B3LYP single point (10 atoms, 4×4×4 k-mesh): 21 s on 16 vCPUs (AMD EPYC)."]}}